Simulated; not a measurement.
{"title": "Ordered monolayers of R–COOH (R = 12,12,12-trifluorododecyl) on bare monoclinic HfO₂(001)", "method": "Plane-wave PAW DFT in VASP 6.6.1, at 0 K with no vibrations. rev-vdW-DF2 relaxed the structures, and r²SCAN+rVV10, optB88-vdW and BEEF-vdW are single points on those. The three vdW-DFs use VASP's recommended PAW datasets at 500 eV, and r²SCAN+rVV10 harder ones at 600 eV. The single points have real-space projectors, a dipole correction and on a metal a finer mesh of k-points than the relaxations. Smearing is Gaussian, of 0.15 eV on a metal and otherwise 0.03, and energies are extrapolated to none. At each density, rigid molecules with extended chains were packed from random starts, the learned potential PET-MAD-S with D3 relaxed and varied the best of those, and DFT relaxed the lowest few. The free molecule is the lowest of up to four conformers, with its chain extended. A second search on the potential began from the lowest arrangements of the heads and their protons that it had found with ethyl tails.", "known_errors": "This kind of calculation missed our marks against measured monolayers, each of which was compared at its measured density, or else at the one with the lowest energy per molecule. For 33 layers the change of work function was off by 0.5 to 0.6 eV (69 to 87%, by the functional), mostly too negative, which is about as poor as guessing one value. Only 8 of those were measured from a clean face, and there rev-vdW-DF2 was off by 0.4 eV (56%). The tilts of 22 were off by 23° (109%), mostly too large. The thicknesses of 13 were off by 18%, and the densities of 18 by 19%, both mostly too small. The energies are unchecked. A second, harder search of 55 random layers found a packing over 0.1 eV lower for 3 of them, by up to 0.3 eV (16%). It moved their changes of work function, which depend strongly on the packing, by about 0.14 eV (12%) on average, and by up to 1.6 eV. Finer k-points moved 16 layers' energies by at most 0.02 eV (0.3% on average). The layer is a perfect crystal with at most three molecules in its cell, on a flat face. So small a cell can space the heads unevenly, which overstates a layer's crowding. A real layer has disordered chains, domains and pinholes, and may rebuild the face, as thiolates do on Cu, Ag and Au by binding adatoms. The search started from the stated form of the head, with acidic protons free to move, so another form may be lower. No barrier to forming the layer, or to its falling apart, was calculated. The energies leave out the entropy that a gas loses on binding, and any solvent, so they don't by themselves say which density forms. ", "face": {"name": "bare monoclinic HfO₂(001)", "made": "The slab was cut from the bulk crystal, with 4 trilayers, of which the lowest is held. Its back is bare and relaxed. It keeps the lattice constants of r²SCAN+rVV10, and was relaxed again in each layer's own cell.", "reference": "In some cells the clean face takes another form, which in rev-vdW-DF2 lowers its energy by 0.26 eV per nm², and changes its work function by +0.32 eV. The energies and changes of work function all count from that form, whose gain per area and vacuum level are from runs in one such cell."}, "molecule": {"formula": "C₁₃H₂₃F₃O₂", "smiles": "OC(=O)CCCCCCCCCCCC(F)(F)F", "R": "12,12,12-trifluorododecyl"}, "equation": "R–COOH → RCOO* + H*", "notation": "* marks what is on the face, and a negative energy is downhill from the clean face and the gas. The H* is on one of the face's anions. A tilt is from the face's normal, and the thickness runs from the clean face's highest atom to each molecule's highest, both other than H, and is averaged over the cell's molecules. The change of work function is that of the vacuum level over the face, against that under the slab. It leaves out band bending.", "layers": [{"molecules_per_nm²": 3.79, "area_per_molecule_Å²": 26.4, "molecules_in_the_cell": 1, "k_points": "3×3", "energy_of_the_equation_per_molecule_eV": {"rev-vdW-DF2": -3.32, "r²SCAN+rVV10": -3.62, "optB88-vdW": -3.9, "BEEF-vdW": -2.59}, "energy_per_area_in_rev-vdW-DF2_eV_per_nm²": -12.6, "change_of_work_function_eV": {"rev-vdW-DF2": -1.05, "r²SCAN+rVV10": -1.09, "optB88-vdW": -1.06, "BEEF-vdW": -1.01}, "tilt_of_each_tail_degrees": [48], "thickness_Å": 12.7, "gauche_bonds_within_the_cell's_tails": 0, "each_molecule's_bonds_to_the_face_Å": ["O–Hf 2.22, O–Hf 2.33, O–Hf 2.47"], "packings_relaxed_with_the_potential": 235, "DFT's_other_packings_above_it_eV_per_molecule": [0.06, 0.32], "notes_on_the_results": {"doubts": ["One of the face's O has moved by 0.8 Å under the layer, and the values include that change of the face."]}}, {"molecules_per_nm²": 2.53, "area_per_molecule_Å²": 39.6, "molecules_in_the_cell": 2, "k_points": "2×3", "energy_of_the_equation_per_molecule_eV": {"rev-vdW-DF2": -3.36, "r²SCAN+rVV10": -3.67, "optB88-vdW": -3.89, "BEEF-vdW": -2.85}, "energy_per_area_in_rev-vdW-DF2_eV_per_nm²": -8.5, "change_of_work_function_eV": {"rev-vdW-DF2": -0.96, "r²SCAN+rVV10": -0.98, "optB88-vdW": -0.96, "BEEF-vdW": -0.91}, "tilt_of_each_tail_degrees": [62, 64], "thickness_Å": 10.6, "gauche_bonds_within_the_cell's_tails": 0, "each_molecule's_bonds_to_the_face_Å": ["O–Hf 2.10, O–Hf 2.29", "O–Hf 2.09, O–Hf 2.23"], "packings_relaxed_with_the_potential": 437, "DFT's_other_packings_above_it_eV_per_molecule": [0.05, 0.1, 0.16, 0.26], "notes_on_the_results": {"doubts": ["One of the face's O has moved by 2.0 Å under the layer, and the values include that change of the face."]}}], "between_the_densities": {"molecules_per_nm²_with_the_lowest_energy_per_molecule": {"rev-vdW-DF2": 2.53, "r²SCAN+rVV10": 2.53, "optB88-vdW": 3.79, "BEEF-vdW": 2.53}, "one_density_is_within_0.05_eV_of_the_lowest_in_every_method": true, "energy_of_each_added_molecule_eV": {"from 2.53 to 3.79 per nm²": {"rev-vdW-DF2": -3.2, "r²SCAN+rVV10": -3.5, "optB88-vdW": -3.9, "BEEF-vdW": -2.1}}, "note": "An added molecule's energy is a small difference between two layers, which magnifies their errors several times."}, "structure_of_one_layer": {"molecules_per_nm²": 3.79, "cell_Å": [[5.089, 0.0, 0.0], [0.0, 5.184, 0.0], [0.0, 0.0, 48.0]], "atoms_Å": ["O 4.04 3.69 1.00 held", "O 1.29 1.03 1.26 held", "Hf 2.81 4.95 1.89 held", "Hf 0.11 2.40 2.10 held", "O 1.55 3.67 2.67 held", "O 3.63 1.30 3.00 held", "O 3.94 3.97 3.57", "O 0.87 1.61 4.01", "Hf 2.48 2.81 4.46", "Hf 4.75 0.22 4.83", "O 1.25 4.19 5.28", "O 3.18 1.30 5.75", "O 3.61 3.84 6.15", "O 0.42 0.95 6.69", "Hf 2.07 4.96 7.10", "Hf 4.30 2.37 7.47", "O 0.86 3.53 7.91", "O 2.76 1.32 8.38", "O 3.19 3.96 8.78", "O -0.01 1.58 9.33", "Hf 1.64 2.73 9.74", "Hf 3.95 0.16 10.13", "O 0.49 4.19 10.57", "O 2.14 0.94 10.88", "O 3.14 3.32 11.28", "C 3.88 2.68 12.15", "O 4.36 1.54 11.97", "C 4.13 3.43 13.44", "C 2.85 4.06 14.00", "C 3.10 5.00 15.17", "C 1.82 5.66 15.68", "C 2.04 6.64 16.83", "C 0.75 7.27 17.35", "C 0.99 8.25 18.50", "C -0.30 8.84 19.07", "C -0.06 9.80 20.23", "C -1.35 10.36 20.83", "C -1.06 11.30 22.00", "C -2.30 11.83 22.67", "F -3.07 10.84 23.21", "F -3.11 12.51 21.77", "F -2.02 12.71 23.67", "H 4.61 2.76 14.16", "H 4.86 4.23 13.20", "H 2.14 3.26 14.30", "H 2.35 4.63 13.19", "H 3.60 4.46 16.00", "H 3.82 5.79 14.86", "H 1.33 6.18 14.84", "H 1.11 4.87 16.00", "H 2.74 7.43 16.51", "H 2.56 6.11 17.66", "H 0.06 6.47 17.69", "H 0.23 7.79 16.52", "H 1.64 9.07 18.16", "H 1.54 7.73 19.31", "H -0.97 8.01 19.41", "H -0.86 9.36 18.27", "H 0.58 10.64 19.89", "H 0.52 9.29 21.02", "H -1.99 9.53 21.17", "H -1.92 10.90 20.05", "H -0.47 12.17 21.68", "H -0.47 10.79 22.78", "H 1.44 0.20 10.86"]}, "run_times": ["rev-vdW-DF2 relaxation of a molecule in VASP, with the learned potential PET-MAD-S choosing the steps, 2 runs (41 atoms): 472 to 849 s each on 32 vCPUs (AMD EPYC).", "single points of a molecule in VASP, in rev-vdW-DF2, optB88-vdW, BEEF-vdW (41 atoms): 527 s on 32 vCPUs (AMD EPYC).", "single points of a molecule in VASP, in r²SCAN+rVV10 (41 atoms): 388 s on 32 vCPUs (Intel Xeon).", "search over packings with the learned potential PET-MAD-S and D3, 6 runs (35 to 65 atoms): 197 to 407 s each on 16 vCPUs (AMD EPYC, Intel Xeon).", "rev-vdW-DF2 relaxation in VASP, with the learned potential PET-MAD-S choosing the steps, 10 runs (65 to 154 atoms): 339 to 2,133 s each on 32 vCPUs (AMD EPYC, Intel Xeon).", "rev-vdW-DF2 relaxation in VASP, with the learned potential PET-MAD-S choosing the steps, 2 runs (24 atoms): 178 to 439 s each on 16 vCPUs (AMD EPYC).", "single points in VASP, in rev-vdW-DF2, optB88-vdW, BEEF-vdW, 3 runs (65 to 154 atoms): 258 to 1,325 s each on 32 vCPUs (AMD EPYC).", "single points in VASP, in r²SCAN+rVV10, 4 runs (24 to 154 atoms): 299 to 4,524 s each on 32 vCPUs (AMD EPYC).", "single points in VASP, in rev-vdW-DF2, with spin, 2 runs (65 to 154 atoms): 247 to 1,388 s each on 32 vCPUs (AMD EPYC).", "single points in VASP, in rev-vdW-DF2, optB88-vdW, BEEF-vdW (24 atoms): 341 s on 16 vCPUs (AMD EPYC).", "search over packings with the learned potential PET-MAD-S and D3, 7 runs (94 to 154 atoms): 722 to 1,682 s each on 32 vCPUs (AMD EPYC, Intel Xeon)."]}